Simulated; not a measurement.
{"series": "Clusters of 5 Cu atoms", "what_changes": "the substrate", "about": "These values are gathered from the members' own records, and the series may have further members that aren't given here. A pair of members is compared in the methods that have both. The methods disagree on it if two put it in opposite orders, each by more than any stated margin, and it's otherwise too close to tell if one is within that margin. Signs are counted likewise. A percentage is null where the mean size is within the margin. Agreement between methods doesn't show that they're right.", "quantities": [{"quantity": "heaped less flat, for the whole cluster (positive if flat is lower), in eV", "methods_and_checks": ["Slab DFT in our DFT code, on the lowest flat and heaped clusters that a search with learned potentials and DFT found. Each semilocal method relaxed those, and any hybrid's or VASP's values are single points. A positive binding is a gain. One that breaks or much stretches a bond of the slab counts as reacted, and is used only where no other was found, or where most clusters react. A cluster is heaped if an atom sits on top of others, or stands over 1.2 Å above one and clearly further from the slab, so an upright one counts. Any other is called flat, and can be tilted, puckered or even three-dimensional. Either may be a saddle. This method missed our own marks against measurements. In r²SCAN+rVV10, dimers' binding on metals had a median error of 47% (0.09 eV; always guessing the measured median gives 34%), too strong in 6 of 14, with the right sign in 10 of 11 changes over 0.1 eV. Lone atoms' binding, nearly all on metals, had a median error of 26% (0.53 eV; always guessing the measured median gives 15%), too strong in 21 of 26, with the right sign in 48 of 62 changes over 0.1 eV. Whether the flat cluster of six is the lower gave the observed wetting in 50 of 59 pairs, and wrongly said 'wets' in 9 and 'does not wet' in 0, while guessing that metals alone are wetted gets 50. No nitride, silica or passivated face was among these. The search can miss a form's lowest cluster, and the slab, its mesh or a sheet's cell can be too small. A search of twice the effort from another seed, on 25 random pairs whose surface mostly stays intact, ended over 0.1 eV lower for 8 of 129 structures and as much higher for 1 (by at most 1.2 eV, or 11% of that one's binding against free atoms). It found 6 forms that the first hadn't, and missed 3. With a denser mesh (and a metal one layer thicker) or a wider sheet, the binding per atom of 12 clusters of four against free atoms moved by at most 0.09 eV (2%). Heaped less flat moved by at most 0.11 eV (10% of its mean size), but for one case whose new search missed the lowest heap, by 2.0 eV."], "members": [{"member": "4H-SiC(0001), with one H on each top Si atom", "note": "Its flat form's atoms differ in height by 1.0 Å, so that form isn't a level layer. A reacted structure lies 1.4 eV lower in r²SCAN+rVV10. In PBEsol its lone adatom is another, from a wider search. Its own record lists doubts.", "r²SCAN+rVV10": -0.17}, {"member": "Ag(111)", "r²SCAN+rVV10": 0.3, "RPBE": 0.08, "PBEsol": 0.28}, {"member": "Al(111)", "r²SCAN+rVV10": 0.86, "RPBE": 0.75, "PBEsol": 0.89}, {"member": "Co(0001)", "r²SCAN+rVV10": 0.65}, {"member": "Cu(100)", "note": "Its own record lists doubts.", "r²SCAN+rVV10": 0.59, "PBEsol": 0.54}, {"member": "Cu(111)", "r²SCAN+rVV10": 0.59, "RPBE": 0.34, "PBEsol": 0.55}, {"member": "Ge(100)-(2×1), with one H on each dimer atom", "note": "Its heaped form reaches 1.4 Å deeper than the flat one, into the surface or a hollow of it, and so isn't a mound on top. A reacted structure lies 1.6 eV lower in r²SCAN+rVV10. Its own record lists doubts.", "r²SCAN+rVV10": -0.01, "PBEsol": -0.01, "rev-vdW-DF2": -0.07}, {"member": "Ir(111)", "r²SCAN+rVV10": 0.92, "RPBE": 0.6, "PBEsol": 0.85}, {"member": "Mo(110)", "r²SCAN+rVV10": 1.0, "RPBE": 0.86, "PBEsol": 0.99}, {"member": "Mo(110), with half a layer of O in threefold hollows (2×1)", "note": "Its own record lists doubts.", "r²SCAN+rVV10": 0.41, "RPBE": -0.02, "PBEsol": 0.32}, {"member": "Pt(111)", "note": "Its own record lists doubts.", "r²SCAN+rVV10": 0.91, "RPBE": 0.61, "PBEsol": 0.85}, {"member": "Rh(111)", "note": "Its own record lists doubts.", "PBEsol": 0.95, "r²SCAN+rVV10": 0.99, "RPBE": 0.74}, {"member": "Ru(0001)", "note": "Its own record lists doubts.", "r²SCAN+rVV10": 1.05, "RPBE": 0.79, "PBEsol": 1.03}, {"member": "Ru(0001), with a full layer of H in fcc hollows", "note": "Its own record lists doubts.", "r²SCAN+rVV10": 0.12, "RPBE": -0.16, "PBEsol": 0.15}, {"member": "Ru(0001), with a quarter layer of O in hcp hollows (2×2)", "note": "Its own record lists doubts.", "r²SCAN+rVV10": 0.61, "RPBE": 0.29, "PBEsol": 0.61}, {"member": "Si(100)-(2×1), with one Cl on each dimer atom", "note": "Its heaped form reaches 1.0 Å deeper than the flat one, into the surface or a hollow of it, and so isn't a mound on top. A reacted structure lies 1.7 eV lower in r²SCAN+rVV10. Its own record lists doubts.", "r²SCAN+rVV10": -0.16, "PBEsol": -0.02, "rev-vdW-DF2": -0.15}, {"member": "Si(100)-(2×1), with one H on each dimer atom", "note": "A reacted structure lies 1.2 eV lower in r²SCAN+rVV10. In PBEsol a structure is from another search. Its own record lists doubts.", "r²SCAN+rVV10": 0.18, "PBEsol": 0.22, "rev-vdW-DF2": 0.09}, {"member": "Si(100)-(2×1), with one NH₂ and one H on each dimer, and every NH₂ on the same side of the row", "note": "Its heaped form reaches 1.2 Å deeper than the flat one, into the surface or a hollow of it, and so isn't a mound on top. A reacted structure lies 0.9 eV lower in r²SCAN+rVV10. Its own record lists doubts.", "r²SCAN+rVV10": -0.12, "PBEsol": -0.19, "rev-vdW-DF2": -0.18}, {"member": "Si(100)-(2×1), with one OH and one H on each dimer, and every OH on the same side of the row", "note": "Its flat form's atoms differ in height by 1.6 Å, so that form isn't a level layer. A reacted structure lies 1.4 eV lower in r²SCAN+rVV10. Its own record lists doubts.", "PBEsol": -0.25, "rev-vdW-DF2": -0.3}, {"member": "Si₀.₅Ge₀.₅(100)-(2×1), with one H on each dimer atom", "note": "Its heaped form reaches 1.2 Å deeper than the flat one, into the surface or a hollow of it, and so isn't a mound on top. A reacted structure lies 1.9 eV lower in r²SCAN+rVV10. Its own record lists doubts.", "r²SCAN+rVV10": 0.2, "PBEsol": 0.27, "rev-vdW-DF2": 0.04}, {"member": "Ta(110)", "r²SCAN+rVV10": 1.02, "RPBE": 0.91, "PBEsol": 0.95}, {"member": "Ti(0001)", "note": "Its own record lists doubts.", "PBEsol": 1.28, "r²SCAN+rVV10": 1.11, "RPBE": 1.13}, {"member": "TiN(111), with a full layer of F in the places of the next N", "note": "Its flat form's atoms differ in height by 1.0 Å, so that form isn't a level layer. Its own record lists doubts.", "r²SCAN+rVV10": -0.23, "RPBE": 0.29}, {"member": "TiN(111), with a full layer of O in the places of the next N", "note": "Its flat form's atoms differ in height by 1.0 Å, so that form isn't a level layer.", "r²SCAN+rVV10": -0.31, "RPBE": -0.34, "PBEsol": -0.33}, {"member": "TiN(111), with a full layer of O in the places of the next N, and H on one O in three", "note": "Its flat form's atoms differ in height by 1.1 Å, so that form isn't a level layer. In RPBE its lone adatom is another, from a wider search. Its own record lists doubts.", "r²SCAN+rVV10": -0.21, "RPBE": -0.65, "PBEsol": -0.26}, {"member": "W(110)", "r²SCAN+rVV10": 1.02, "RPBE": 0.85, "PBEsol": 0.98}, {"member": "W(110), with half a layer of O in threefold hollows (2×1)", "note": "Its own record lists doubts.", "r²SCAN+rVV10": 0.22, "RPBE": -0.22, "PBEsol": 0.16}, {"member": "a free monolayer of MoS₂, with one top S in 16 missing", "note": "Its flat form's atoms differ in height by 1.6 Å, so that form isn't a level layer. Its own record lists doubts.", "r²SCAN+rVV10": -0.83, "PBEsol": -0.83, "rev-vdW-DF2": -0.64}, {"member": "bare AlN(10-10)", "r²SCAN+rVV10": 0.31, "PBEsol": 0.39, "rev-vdW-DF2": 0.25}, {"member": "bare CoSi₂(111), ending in a Si–Co–Si trilayer", "note": "Its own record lists doubts.", "r²SCAN+rVV10": 1.48, "RPBE": 0.73}, {"member": "bare GaAs(110)", "note": "Its flat form's atoms differ in height by 2.6 Å, so that form isn't a level layer. Its own record lists doubts.", "r²SCAN+rVV10": -0.32, "PBEsol": -0.35, "rev-vdW-DF2": -0.33}, {"member": "bare GaN(10-10)", "r²SCAN+rVV10": 0.32, "PBEsol": 0.33, "rev-vdW-DF2": 0.17}, {"member": "bare Ge(100), with buckled dimers (p(2×2))", "note": "Its heaped form reaches 2.5 Å deeper than the flat one, into the surface or a hollow of it, and so isn't a mound on top. A reacted structure lies 0.8 eV lower in r²SCAN+rVV10. In rev-vdW-DF2 its lone adatom is another, from a wider search. Its own record lists doubts.", "r²SCAN+rVV10": -0.23, "PBEsol": -0.45, "rev-vdW-DF2": -0.32}, {"member": "bare InP(110)", "note": "Its heaped form reaches 2.6 Å deeper than the flat one, into the surface or a hollow of it, and so isn't a mound on top. A reacted structure lies 1.8 eV lower in r²SCAN+rVV10. Its own record lists doubts.", "r²SCAN+rVV10": -0.27, "PBEsol": -0.42, "rev-vdW-DF2": -0.26}, {"member": "bare IrO₂(110)", "note": "Its own record lists doubts.", "r²SCAN+rVV10": -0.41, "RPBE": -0.52}, {"member": "bare MgO(100)", "note": "Its flat form's atoms differ in height by 1.1 Å, so that form isn't a level layer.", "r²SCAN+rVV10": -0.64, "PBEsol": -0.65, "rev-vdW-DF2": -0.44}, {"member": "bare NiAl(110)", "r²SCAN+rVV10": 0.6, "RPBE": 0.43}, {"member": "bare RuAl(110)", "note": "Its own record lists doubts.", "PBEsol": 0.64, "r²SCAN+rVV10": 0.68, "RPBE": 0.42}, {"member": "bare RuO₂(110)", "note": "In r²SCAN+rVV10 and RPBE its lone adatom is another, from a wider search. Its own record lists doubts.", "PBEsol": -0.78, "r²SCAN+rVV10": -0.74, "RPBE": -0.93}, {"member": "bare Si(100), with buckled dimers (p(2×2))", "note": "Its heaped form reaches 2.5 Å deeper than the flat one, into the surface or a hollow of it, and so isn't a mound on top. In HSE06+D3(BJ) a structure is from another search. Its own record lists doubts.", "r²SCAN+rVV10": 0.29, "PBEsol": 0.18, "rev-vdW-DF2": 0.36}, {"member": "bare Si₀.₅Ge₀.₅(100), with buckled dimers (p(2×2))", "note": "Its heaped form reaches 2.5 Å deeper than the flat one, into the surface or a hollow of it, and so isn't a mound on top. Its own record lists doubts.", "r²SCAN+rVV10": -0.08, "PBEsol": -0.27, "rev-vdW-DF2": -0.04}, {"member": "bare TaC(100)", "r²SCAN+rVV10": -0.12, "RPBE": -0.17, "PBEsol": -0.09}, {"member": "bare TiC(100)", "r²SCAN+rVV10": -0.12, "RPBE": -0.27, "PBEsol": -0.09}, {"member": "bare TiN(100)", "note": "Its flat form's atoms differ in height by 1.1 Å, so that form isn't a level layer.", "r²SCAN+rVV10": -0.54, "RPBE": -0.24, "PBEsol": -0.59}, {"member": "bare TiN(111), ending in Ti", "note": "Its own record lists doubts.", "PBEsol": 1.26, "r²SCAN+rVV10": 1.2, "RPBE": 1.04}, {"member": "bare WC(0001), ending in W", "r²SCAN+rVV10": 1.01, "RPBE": 0.75, "PBEsol": 1.01}, {"member": "bare ZrN(100)", "note": "Its flat form's atoms differ in height by 1.1 Å, so that form isn't a level layer. Its own record lists doubts.", "r²SCAN+rVV10": -0.21, "RPBE": 0.01, "PBEsol": -0.25}, {"member": "bare bixbyite In₂O₃(111)", "note": "Its own record lists doubts.", "r²SCAN+rVV10": 0.06, "PBEsol": -0.13, "rev-vdW-DF2": -0.22}, {"member": "bare cubic TaN(100), distorted", "note": "Its flat form's atoms differ in height by 0.9 Å, so that form isn't a level layer. In r²SCAN+rVV10 and RPBE its lone adatom is another, from a wider search. Its own record lists doubts.", "PBEsol": -0.01, "r²SCAN+rVV10": 0.01, "RPBE": 0.26}, {"member": "bare hexagonal La₂O₃(0001)", "r²SCAN+rVV10": 0.09, "PBEsol": 0.05, "rev-vdW-DF2": 0.03}, {"member": "bare monoclinic HfO₂(-111)", "r²SCAN+rVV10": 0.59, "PBEsol": 0.56, "rev-vdW-DF2": 0.41}, {"member": "bare monoclinic WO₃(001)", "note": "Its flat form's atoms differ in height by 1.4 Å, so that form isn't a level layer. Its own record lists doubts.", "r²SCAN+rVV10": -0.26, "PBEsol": -0.25, "rev-vdW-DF2": -0.38}, {"member": "bare monoclinic ZrO₂(-111)", "r²SCAN+rVV10": 0.58, "PBEsol": 0.56, "rev-vdW-DF2": 0.42}, {"member": "bare rutile TiO₂(110)", "note": "Its own record lists doubts.", "r²SCAN+rVV10": 0.68, "PBEsol": 0.54, "rev-vdW-DF2": 0.58}, {"member": "bare wurtzite ZnO(10-10)", "r²SCAN+rVV10": 0.42, "PBEsol": 0.29, "rev-vdW-DF2": 0.35}, {"member": "bare α-Al₂O₃(0001)", "note": "Its flat form's atoms differ in height by 1.4 Å, so that form isn't a level layer.", "r²SCAN+rVV10": 0.35, "PBEsol": 0.3, "rev-vdW-DF2": 0.31}, {"member": "bare α-MoO₃(010)", "note": "Its own record lists doubts.", "r²SCAN+rVV10": -0.06, "PBEsol": -0.2, "rev-vdW-DF2": 0.08}, {"member": "bare β-Mo₂N(001)", "note": "Its own record lists doubts.", "PBEsol": 1.24, "r²SCAN+rVV10": 1.09}, {"member": "bare β-Si₃N₄(0001)", "note": "Its own record lists doubts.", "r²SCAN+rVV10": 0.44, "PBEsol": 0.42, "rev-vdW-DF2": 0.28}, {"member": "bare θ-TaN(0001), ending in Ta", "note": "Its own record lists doubts.", "PBEsol": 1.41, "r²SCAN+rVV10": 1.5, "RPBE": 1.15}, {"member": "fluorinated α-Al₂O₃(0001), with 15.3 bridging F per nm²", "note": "Its own record lists doubts.", "r²SCAN+rVV10": -0.05, "PBEsol": -0.07, "rev-vdW-DF2": 0.18}, {"member": "hydroxylated monoclinic HfO₂(-111), with 2.3 terminal OH and 2.3 bridging OH per nm²", "note": "Its flat form's atoms differ in height by 0.9 Å, so that form isn't a level layer. Its own record lists doubts.", "r²SCAN+rVV10": 0.31, "PBEsol": 0.28, "rev-vdW-DF2": 0.19}, {"member": "monolayer 1T-HfS₂", "note": "Its flat form's atoms differ in height by 1.6 Å, so that form isn't a level layer. Its own record lists doubts.", "r²SCAN+rVV10": -0.2, "PBEsol": -0.37, "rev-vdW-DF2": -0.29}, {"member": "monolayer 1T-PtSe₂", "note": "Its flat form's atoms differ in height by 0.8 Å, so that form isn't a level layer. Its own record lists doubts.", "r²SCAN+rVV10": 0.09, "rev-vdW-DF2": 0.04}, {"member": "monolayer 1T-SnS₂", "note": "Its flat form's atoms differ in height by 1.7 Å, so that form isn't a level layer. A reacted structure lies 3.0 eV lower in r²SCAN+rVV10. Its own record lists doubts.", "r²SCAN+rVV10": -0.34, "PBEsol": -0.42, "rev-vdW-DF2": -0.38}, {"member": "monolayer MoSe₂", "r²SCAN+rVV10": 0.01, "PBEsol": 0.06, "rev-vdW-DF2": 0.06}, {"member": "monolayer MoS₂", "r²SCAN+rVV10": -0.02, "PBEsol": 0.0, "rev-vdW-DF2": 0.0}, {"member": "monolayer MoTe₂", "note": "Its own record lists doubts.", "r²SCAN+rVV10": 0.11, "PBEsol": -0.01, "rev-vdW-DF2": 0.16}, {"member": "monolayer WSe₂", "note": "Its flat form's atoms differ in height by 0.8 Å, so that form isn't a level layer.", "r²SCAN+rVV10": -0.05, "PBEsol": 0.0, "rev-vdW-DF2": -0.01}, {"member": "monolayer WS₂", "note": "Its flat form's atoms differ in height by 0.8 Å, so that form isn't a level layer.", "r²SCAN+rVV10": -0.08, "PBEsol": -0.04, "rev-vdW-DF2": -0.06}, {"member": "monolayer h-BN", "note": "Its flat form's atoms differ in height by 1.2 Å, so that form isn't a level layer.", "r²SCAN+rVV10": -0.23, "PBEsol": -0.29, "rev-vdW-DF2": -0.22}, {"member": "α-cristobalite SiO₂(101) with 2.4 OSiMe₃ and 2.4 OH per nm²", "note": "Its flat form's atoms differ in height by 1.4 Å, so that form isn't a level layer. Its own record lists doubts.", "r²SCAN+rVV10": -0.42, "PBEsol": -0.68}, {"member": "α-cristobalite SiO₂(101) with 4.9 Cl per nm²", "note": "Its flat form's atoms differ in height by 0.8 Å, so that form isn't a level layer. Its own record lists doubts.", "r²SCAN+rVV10": -0.41, "PBEsol": -0.48, "rev-vdW-DF2": -0.13}, {"member": "α-cristobalite SiO₂(101) with 4.9 F per nm²", "note": "Its own record lists doubts.", "r²SCAN+rVV10": -0.11, "PBEsol": -0.22, "rev-vdW-DF2": 0.07}, {"member": "α-cristobalite SiO₂(101) with 4.9 NH₂ per nm²", "note": "Its flat form's atoms differ in height by 0.9 Å, so that form isn't a level layer. Its own record lists doubts.", "r²SCAN+rVV10": -0.58, "PBEsol": -0.54, "rev-vdW-DF2": -0.23}, {"member": "α-cristobalite SiO₂(101) with 4.9 Si–H per nm²", "note": "Its flat form's atoms differ in height by 1.1 Å, so that form isn't a level layer. A reacted structure lies 0.4 eV lower in r²SCAN+rVV10. Its own record lists doubts.", "r²SCAN+rVV10": -0.86}, {"member": "α-cristobalite SiO₂(101) with 4.9 single silanols per nm²", "note": "Its flat form's atoms differ in height by 1.0 Å, so that form isn't a level layer. Its own record lists doubts.", "r²SCAN+rVV10": 0.03, "PBEsol": 0.13, "rev-vdW-DF2": 0.04}, {"member": "β-Si₃N₄(0001) with 6.0 Si–H and 6.0 NH per nm²", "note": "Its flat form's atoms differ in height by 1.1 Å, so that form isn't a level layer. Its own record lists doubts.", "r²SCAN+rVV10": -0.65, "PBEsol": -0.71}, {"member": "β-Si₃N₄(10-10) with 4.5 NH₂ and 4.5 NH per nm²", "note": "Its own record lists doubts.", "r²SCAN+rVV10": -0.15, "PBEsol": -0.22, "rev-vdW-DF2": -0.08}, {"member": "θ-TaN(0001), with a full layer of NH in the places of the next N", "note": "Its flat form's atoms differ in height by 1.5 Å, so that form isn't a level layer. A reacted structure lies 0.5 eV lower in PBEsol. Its own record lists doubts.", "PBEsol": -0.57}]}, {"quantity": "binding per atom, against lone adatoms, in eV"}, {"quantity": "energy per atom over the bulk metal, in eV", "methods_and_checks": ["Slab DFT in our DFT code, on the lowest flat and heaped clusters that a search with learned potentials and DFT found. Each semilocal method relaxed those, and any hybrid's or VASP's values are single points. A positive binding is a gain. One that breaks or much stretches a bond of the slab counts as reacted, and is used only where no other was found, or where most clusters react. A cluster is heaped if an atom sits on top of others, or stands over 1.2 Å above one and clearly further from the slab, so an upright one counts. Any other is called flat, and can be tilted, puckered or even three-dimensional. Either may be a saddle. This method missed our own marks against measurements. In r²SCAN+rVV10, dimers' binding on metals had a median error of 47% (0.09 eV; always guessing the measured median gives 34%), too strong in 6 of 14, with the right sign in 10 of 11 changes over 0.1 eV. Lone atoms' binding, nearly all on metals, had a median error of 26% (0.53 eV; always guessing the measured median gives 15%), too strong in 21 of 26, with the right sign in 48 of 62 changes over 0.1 eV. Whether the flat cluster of six is the lower gave the observed wetting in 50 of 59 pairs, and wrongly said 'wets' in 9 and 'does not wet' in 0, while guessing that metals alone are wetted gets 50. No nitride, silica or passivated face was among these. The search can miss a form's lowest cluster, and the slab, its mesh or a sheet's cell can be too small. A search of twice the effort from another seed, on 25 random pairs whose surface mostly stays intact, ended over 0.1 eV lower for 8 of 129 structures and as much higher for 1 (by at most 1.2 eV, or 11% of that one's binding against free atoms). It found 6 forms that the first hadn't, and missed 3. With a denser mesh (and a metal one layer thicker) or a wider sheet, the binding per atom of 12 clusters of four against free atoms moved by at most 0.09 eV (2%). Heaped less flat moved by at most 0.11 eV (10% of its mean size), but for one case whose new search missed the lowest heap, by 2.0 eV."], "members": [{"member": "4H-SiC(0001), with one H on each top Si atom", "note": "Its flat form's atoms differ in height by 1.0 Å, so that form isn't a level layer. A reacted structure lies 1.4 eV lower in r²SCAN+rVV10. In PBEsol its lone adatom is another, from a wider search. Its own record lists doubts.", "r²SCAN+rVV10": 1.94, "rev-vdW-DF2": 1.71}, {"member": "Ag(111)", "r²SCAN+rVV10": 0.92, "RPBE": 0.73, "PBEsol": 0.87}, {"member": "Al(111)", "r²SCAN+rVV10": 0.51, "RPBE": 0.23, "PBEsol": 0.42}, {"member": "Co(0001)", "RPBE": 0.26, "r²SCAN+rVV10": 0.43}, {"member": "Cu(100)", "note": "Its own record lists doubts.", "r²SCAN+rVV10": 0.38, "RPBE": 0.28, "PBEsol": 0.37}, {"member": "Cu(111)", "r²SCAN+rVV10": 0.57, "RPBE": 0.44, "PBEsol": 0.57}, {"member": "Ge(100)-(2×1), with one H on each dimer atom", "note": "Its heaped form reaches 1.4 Å deeper than the flat one, into the surface or a hollow of it, and so isn't a mound on top. A reacted structure lies 1.6 eV lower in r²SCAN+rVV10. Its own record lists doubts.", "r²SCAN+rVV10": 1.36, "PBEsol": 1.19, "rev-vdW-DF2": 1.16}, {"member": "Ir(111)", "r²SCAN+rVV10": 0.2, "RPBE": 0.1, "PBEsol": 0.21}, {"member": "Mo(110)", "r²SCAN+rVV10": 0.08, "RPBE": -0.09, "PBEsol": 0.04}, {"member": "Mo(110), with half a layer of O in threefold hollows (2×1)", "note": "Its own record lists doubts.", "r²SCAN+rVV10": 0.81, "RPBE": 0.73, "PBEsol": 0.81}, {"member": "Pt(111)", "note": "Its own record lists doubts.", "r²SCAN+rVV10": 0.18, "RPBE": 0.1, "PBEsol": 0.22}, {"member": "Rh(111)", "note": "Its own record lists doubts.", "PBEsol": 0.27, "r²SCAN+rVV10": 0.3, "RPBE": 0.17}, {"member": "Ru(0001)", "note": "Its own record lists doubts.", "r²SCAN+rVV10": 0.2, "RPBE": 0.05, "PBEsol": 0.17}, {"member": "Ru(0001), with a full layer of H in fcc hollows", "note": "Its own record lists doubts.", "r²SCAN+rVV10": 0.85, "RPBE": 0.72, "PBEsol": 0.79}, {"member": "Ru(0001), with a quarter layer of O in hcp hollows (2×2)", "note": "Its own record lists doubts.", "r²SCAN+rVV10": 0.57, "RPBE": 0.51, "PBEsol": 0.56}, {"member": "Si(100)-(2×1), with one Cl on each dimer atom", "note": "Its heaped form reaches 1.0 Å deeper than the flat one, into the surface or a hollow of it, and so isn't a mound on top. A reacted structure lies 1.7 eV lower in r²SCAN+rVV10. Its own record lists doubts.", "r²SCAN+rVV10": 1.26, "PBEsol": 1.08, "rev-vdW-DF2": 1.16}, {"member": "Si(100)-(2×1), with one H on each dimer atom", "note": "A reacted structure lies 1.2 eV lower in r²SCAN+rVV10. In PBEsol a structure is from another search. Its own record lists doubts.", "r²SCAN+rVV10": 1.29, "PBEsol": 1.13, "rev-vdW-DF2": 1.17}, {"member": "Si(100)-(2×1), with one NH₂ and one H on each dimer, and every NH₂ on the same side of the row", "note": "Its heaped form reaches 1.2 Å deeper than the flat one, into the surface or a hollow of it, and so isn't a mound on top. A reacted structure lies 0.9 eV lower in r²SCAN+rVV10. Its own record lists doubts.", "r²SCAN+rVV10": 1.15, "PBEsol": 0.95, "rev-vdW-DF2": 1.03}, {"member": "Si(100)-(2×1), with one OH and one H on each dimer, and every OH on the same side of the row", "note": "Its flat form's atoms differ in height by 1.6 Å, so that form isn't a level layer. A reacted structure lies 1.4 eV lower in r²SCAN+rVV10. Its own record lists doubts.", "r²SCAN+rVV10": 1.24, "PBEsol": 1.07, "rev-vdW-DF2": 1.14}, {"member": "Si(110), with one H on each top Si atom", "note": "A reacted structure lies 3.7 eV lower in r²SCAN+rVV10. Its own record lists doubts.", "r²SCAN+rVV10": 1.75, "PBEsol": 1.6, "rev-vdW-DF2": 1.52}, {"member": "Si(111), with one CH₃ on each top Si atom", "note": "The cluster that the energies use lies wholly beneath the slab's top layer, so they say nothing of how the metal binds to this surface or wets it. A reacted structure lies 2.7 eV lower in r²SCAN+rVV10. A cluster on top may be only metastable, and bindings can't be compared between metals here. Its own record lists doubts.", "r²SCAN+rVV10": 1.74, "PBEsol": 1.36}, {"member": "Si(111), with one H on each top Si atom", "note": "A reacted structure lies 2.4 eV lower in r²SCAN+rVV10. Its own record lists doubts.", "r²SCAN+rVV10": 1.54, "PBEsol": 1.37, "rev-vdW-DF2": 1.4}, {"member": "Si₀.₅Ge₀.₅(100)-(2×1), with one H on each dimer atom", "note": "Its heaped form reaches 1.2 Å deeper than the flat one, into the surface or a hollow of it, and so isn't a mound on top. A reacted structure lies 1.9 eV lower in r²SCAN+rVV10. Its own record lists doubts.", "r²SCAN+rVV10": 1.32, "PBEsol": 1.14, "rev-vdW-DF2": 1.19}, {"member": "Ta(110)", "r²SCAN+rVV10": -0.06, "RPBE": -0.25, "PBEsol": -0.05}, {"member": "Ti(0001)", "note": "Its own record lists doubts.", "PBEsol": -0.01, "r²SCAN+rVV10": 0.16, "RPBE": -0.18}, {"member": "TiN(111), with a full layer of F in the places of the next N", "note": "Its flat form's atoms differ in height by 1.0 Å, so that form isn't a level layer. Its own record lists doubts.", "r²SCAN+rVV10": 2.08, "RPBE": 1.51, "PBEsol": 2.07}, {"member": "TiN(111), with a full layer of NH in the places of the next N", "note": "A reacted structure lies 1.4 eV lower in r²SCAN+rVV10. Its own record lists doubts.", "r²SCAN+rVV10": 1.63, "RPBE": 1.32, "PBEsol": 1.53}, {"member": "TiN(111), with a full layer of O in the places of the next N", "note": "Its flat form's atoms differ in height by 1.0 Å, so that form isn't a level layer.", "r²SCAN+rVV10": 1.49, "RPBE": 1.2, "PBEsol": 1.48}, {"member": "TiN(111), with a full layer of O in the places of the next N, and H on one O in three", "note": "Its flat form's atoms differ in height by 1.1 Å, so that form isn't a level layer. In RPBE its lone adatom is another, from a wider search. Its own record lists doubts.", "r²SCAN+rVV10": 1.6, "RPBE": 1.25, "PBEsol": 1.57}, {"member": "W(110)", "r²SCAN+rVV10": -0.03, "RPBE": -0.17, "PBEsol": -0.04}, {"member": "W(110), with half a layer of O in threefold hollows (2×1)", "note": "Its own record lists doubts.", "r²SCAN+rVV10": 0.8, "RPBE": 0.66, "PBEsol": 0.79}, {"member": "a free monolayer of MoS₂, with one top S in 16 missing", "note": "Its flat form's atoms differ in height by 1.6 Å, so that form isn't a level layer. Its own record lists doubts.", "r²SCAN+rVV10": 1.15, "PBEsol": 1.08, "rev-vdW-DF2": 1.04}, {"member": "bare AlN(10-10)", "r²SCAN+rVV10": 0.92, "PBEsol": 0.86, "rev-vdW-DF2": 0.74}, {"member": "bare CoSi₂(111), ending in a Si–Co–Si trilayer", "note": "Its own record lists doubts.", "r²SCAN+rVV10": -0.04, "RPBE": -0.05}, {"member": "bare GaAs(110)", "note": "Its flat form's atoms differ in height by 2.6 Å, so that form isn't a level layer. Its own record lists doubts.", "r²SCAN+rVV10": 0.96, "PBEsol": 0.83, "rev-vdW-DF2": 0.82}, {"member": "bare GaN(10-10)", "r²SCAN+rVV10": 0.92, "PBEsol": 0.91, "rev-vdW-DF2": 0.76}, {"member": "bare Ge(100), with buckled dimers (p(2×2))", "note": "Its heaped form reaches 2.5 Å deeper than the flat one, into the surface or a hollow of it, and so isn't a mound on top. A reacted structure lies 0.8 eV lower in r²SCAN+rVV10. In rev-vdW-DF2 its lone adatom is another, from a wider search. Its own record lists doubts.", "r²SCAN+rVV10": 0.74, "PBEsol": 0.7, "rev-vdW-DF2": 0.61}, {"member": "bare InP(110)", "note": "Its heaped form reaches 2.6 Å deeper than the flat one, into the surface or a hollow of it, and so isn't a mound on top. A reacted structure lies 1.8 eV lower in r²SCAN+rVV10. Its own record lists doubts.", "r²SCAN+rVV10": 0.88, "PBEsol": 0.81, "rev-vdW-DF2": 0.75}, {"member": "bare IrO₂(110)", "note": "Its own record lists doubts.", "r²SCAN+rVV10": 0.29, "RPBE": 0.29, "PBEsol": 0.41}, {"member": "bare MgO(100)", "note": "Its flat form's atoms differ in height by 1.1 Å, so that form isn't a level layer.", "r²SCAN+rVV10": 1.62, "PBEsol": 1.58, "rev-vdW-DF2": 1.43}, {"member": "bare NiAl(110)", "r²SCAN+rVV10": 0.47, "RPBE": 0.3}, {"member": "bare RuAl(110)", "note": "Its own record lists doubts.", "PBEsol": 0.24, "r²SCAN+rVV10": 0.29, "RPBE": 0.12}, {"member": "bare RuO₂(110)", "note": "In r²SCAN+rVV10 and RPBE its lone adatom is another, from a wider search. Its own record lists doubts.", "PBEsol": 0.67, "r²SCAN+rVV10": 0.66, "RPBE": 0.54}, {"member": "bare Si(100), with buckled dimers (p(2×2))", "note": "Its heaped form reaches 2.5 Å deeper than the flat one, into the surface or a hollow of it, and so isn't a mound on top. In HSE06+D3(BJ) a structure is from another search. Its own record lists doubts.", "r²SCAN+rVV10": 0.45, "rev-vdW-DF2": 0.44}, {"member": "bare Si₀.₅Ge₀.₅(100), with buckled dimers (p(2×2))", "note": "Its heaped form reaches 2.5 Å deeper than the flat one, into the surface or a hollow of it, and so isn't a mound on top. Its own record lists doubts.", "r²SCAN+rVV10": 0.62, "PBEsol": 0.6, "rev-vdW-DF2": 0.58}, {"member": "bare TaC(100)", "r²SCAN+rVV10": 0.74, "RPBE": 0.59, "PBEsol": 0.67}, {"member": "bare TiC(100)", "r²SCAN+rVV10": 0.79, "RPBE": 0.6, "PBEsol": 0.71}, {"member": "bare TiN(100)", "note": "Its flat form's atoms differ in height by 1.1 Å, so that form isn't a level layer.", "r²SCAN+rVV10": 1.12, "RPBE": 0.97, "PBEsol": 1.09}, {"member": "bare TiN(111), ending in Ti", "note": "Its own record lists doubts.", "PBEsol": -0.03, "r²SCAN+rVV10": 0.03, "RPBE": -0.21}, {"member": "bare WC(0001), ending in W", "r²SCAN+rVV10": 0.11, "RPBE": -0.04, "PBEsol": 0.07}, {"member": "bare ZrN(100)", "note": "Its flat form's atoms differ in height by 1.1 Å, so that form isn't a level layer. Its own record lists doubts.", "r²SCAN+rVV10": 0.88, "RPBE": 0.76, "PBEsol": 0.88}, {"member": "bare bixbyite In₂O₃(111)", "note": "Its own record lists doubts.", "r²SCAN+rVV10": 1.11, "PBEsol": 1.05, "rev-vdW-DF2": 0.89}, {"member": "bare cubic TaN(100), distorted", "note": "Its flat form's atoms differ in height by 0.9 Å, so that form isn't a level layer. In r²SCAN+rVV10 and RPBE its lone adatom is another, from a wider search. Its own record lists doubts.", "PBEsol": 0.93, "r²SCAN+rVV10": 0.98, "RPBE": 0.79}, {"member": "bare hexagonal La₂O₃(0001)", "r²SCAN+rVV10": 1.44, "PBEsol": 1.41, "rev-vdW-DF2": 1.28}, {"member": "bare monoclinic HfO₂(-111)", "r²SCAN+rVV10": 1.33, "PBEsol": 1.34, "rev-vdW-DF2": 1.22}, {"member": "bare monoclinic WO₃(001)", "note": "Its flat form's atoms differ in height by 1.4 Å, so that form isn't a level layer. Its own record lists doubts.", "r²SCAN+rVV10": 1.04, "PBEsol": 1.01, "rev-vdW-DF2": 0.91}, {"member": "bare monoclinic ZrO₂(-111)", "r²SCAN+rVV10": 1.33, "PBEsol": 1.33, "rev-vdW-DF2": 1.21}, {"member": "bare rutile TiO₂(110)", "note": "Its own record lists doubts.", "r²SCAN+rVV10": 1.23, "PBEsol": 1.26, "rev-vdW-DF2": 1.1}, {"member": "bare tetragonal W₂N(001), of the β-Mo₂N type", "note": "Its own record lists doubts.", "PBEsol": 0.1, "r²SCAN+rVV10": 0.12, "RPBE": 0.05}, {"member": "bare wurtzite ZnO(10-10)", "r²SCAN+rVV10": 1.16, "PBEsol": 1.16, "rev-vdW-DF2": 0.99}, {"member": "bare α-Al₂O₃(0001)", "note": "Its flat form's atoms differ in height by 1.4 Å, so that form isn't a level layer.", "r²SCAN+rVV10": 1.39, "PBEsol": 1.39, "rev-vdW-DF2": 1.21}, {"member": "bare α-MoO₃(010)", "note": "Its own record lists doubts.", "r²SCAN+rVV10": 1.1, "PBEsol": 1.06, "rev-vdW-DF2": 0.97}, {"member": "bare β-Mo₂N(001)", "note": "Its own record lists doubts.", "PBEsol": 0.33, "r²SCAN+rVV10": 0.41, "RPBE": 0.27}, {"member": "bare β-Si₃N₄(0001)", "note": "Its own record lists doubts.", "r²SCAN+rVV10": 0.26, "PBEsol": 0.23, "rev-vdW-DF2": 0.18}, {"member": "bare θ-TaN(0001), ending in Ta", "note": "Its own record lists doubts.", "PBEsol": -0.24, "r²SCAN+rVV10": -0.23, "RPBE": -0.37}, {"member": "fluorinated α-Al₂O₃(0001), with 15.3 bridging F per nm²", "note": "Its own record lists doubts.", "r²SCAN+rVV10": 2.16, "PBEsol": 2.12, "rev-vdW-DF2": 1.84}, {"member": "graphene", "r²SCAN+rVV10": 1.98, "PBEsol": 1.9, "rev-vdW-DF2": 1.7}, {"member": "hydroxylated monoclinic HfO₂(-111), with 2.3 terminal OH and 2.3 bridging OH per nm²", "note": "Its flat form's atoms differ in height by 0.9 Å, so that form isn't a level layer. Its own record lists doubts.", "r²SCAN+rVV10": 1.45, "PBEsol": 1.49, "rev-vdW-DF2": 1.32}, {"member": "hydroxylated α-Al₂O₃(0001), with 15.3 bridging OH per nm²", "note": "In PBEsol its lone adatom is another, from a wider search. Its own record lists doubts.", "r²SCAN+rVV10": 1.79, "PBEsol": 1.75, "rev-vdW-DF2": 1.55}, {"member": "monolayer 1T-HfS₂", "note": "Its flat form's atoms differ in height by 1.6 Å, so that form isn't a level layer. Its own record lists doubts.", "r²SCAN+rVV10": 1.42, "PBEsol": 1.16, "rev-vdW-DF2": 1.2}, {"member": "monolayer 1T-PtSe₂", "note": "Its flat form's atoms differ in height by 0.8 Å, so that form isn't a level layer. Its own record lists doubts.", "r²SCAN+rVV10": 1.47, "PBEsol": 1.39, "rev-vdW-DF2": 1.26}, {"member": "monolayer 1T-SnS₂", "note": "Its flat form's atoms differ in height by 1.7 Å, so that form isn't a level layer. A reacted structure lies 3.0 eV lower in r²SCAN+rVV10. Its own record lists doubts.", "r²SCAN+rVV10": 1.21, "PBEsol": 1.02, "rev-vdW-DF2": 0.92}, {"member": "monolayer MoSe₂", "r²SCAN+rVV10": 1.7, "PBEsol": 1.63, "rev-vdW-DF2": 1.47}, {"member": "monolayer MoS₂", "r²SCAN+rVV10": 1.61, "PBEsol": 1.56, "rev-vdW-DF2": 1.4}, {"member": "monolayer MoTe₂", "note": "Its own record lists doubts.", "r²SCAN+rVV10": 1.65, "PBEsol": 1.57, "rev-vdW-DF2": 1.43}, {"member": "monolayer WSe₂", "note": "Its flat form's atoms differ in height by 0.8 Å, so that form isn't a level layer.", "r²SCAN+rVV10": 1.76, "PBEsol": 1.7, "rev-vdW-DF2": 1.53}, {"member": "monolayer WS₂", "note": "Its flat form's atoms differ in height by 0.8 Å, so that form isn't a level layer.", "r²SCAN+rVV10": 1.69, "PBEsol": 1.63, "rev-vdW-DF2": 1.46}, {"member": "monolayer h-BN", "note": "Its flat form's atoms differ in height by 1.2 Å, so that form isn't a level layer.", "r²SCAN+rVV10": 2.01, "PBEsol": 1.95, "rev-vdW-DF2": 1.73}, {"member": "α-cristobalite SiO₂(101) with 2.4 OSiMe₃ and 2.4 OH per nm²", "note": "Its flat form's atoms differ in height by 1.4 Å, so that form isn't a level layer. Its own record lists doubts.", "r²SCAN+rVV10": 1.88, "PBEsol": 1.82, "rev-vdW-DF2": 1.68}, {"member": "α-cristobalite SiO₂(101) with 4.9 Cl per nm²", "note": "Its flat form's atoms differ in height by 0.8 Å, so that form isn't a level layer. Its own record lists doubts.", "r²SCAN+rVV10": 1.99, "PBEsol": 1.92, "rev-vdW-DF2": 1.76}, {"member": "α-cristobalite SiO₂(101) with 4.9 F per nm²", "note": "Its own record lists doubts.", "r²SCAN+rVV10": 2.12, "PBEsol": 2.07, "rev-vdW-DF2": 1.83}, {"member": "α-cristobalite SiO₂(101) with 4.9 NH₂ per nm²", "note": "Its flat form's atoms differ in height by 0.9 Å, so that form isn't a level layer. Its own record lists doubts.", "r²SCAN+rVV10": 1.73, "PBEsol": 1.69, "rev-vdW-DF2": 1.53}, {"member": "α-cristobalite SiO₂(101) with 4.9 Si–CH₃ per nm²", "r²SCAN+rVV10": 2.02, "PBEsol": 1.98, "rev-vdW-DF2": 1.76}, {"member": "α-cristobalite SiO₂(101) with 4.9 Si–H per nm²", "note": "Its flat form's atoms differ in height by 1.1 Å, so that form isn't a level layer. A reacted structure lies 0.4 eV lower in r²SCAN+rVV10. Its own record lists doubts.", "r²SCAN+rVV10": 1.89, "PBEsol": 1.77, "rev-vdW-DF2": 1.7}, {"member": "α-cristobalite SiO₂(101) with 4.9 single silanols per nm²", "note": "Its flat form's atoms differ in height by 1.0 Å, so that form isn't a level layer. Its own record lists doubts.", "r²SCAN+rVV10": 1.94, "PBEsol": 1.9, "rev-vdW-DF2": 1.68}, {"member": "β-Si₃N₄(0001) with 6.0 Si–H and 6.0 NH per nm²", "note": "Its flat form's atoms differ in height by 1.1 Å, so that form isn't a level layer. Its own record lists doubts.", "r²SCAN+rVV10": 1.87, "PBEsol": 1.77, "rev-vdW-DF2": 1.63}, {"member": "β-Si₃N₄(10-10) with 4.5 NH₂ and 4.5 NH per nm²", "note": "Its own record lists doubts.", "r²SCAN+rVV10": 1.57, "PBEsol": 1.51, "rev-vdW-DF2": 1.36}, {"member": "θ-TaN(0001), with a full layer of NH in the places of the next N", "note": "Its flat form's atoms differ in height by 1.5 Å, so that form isn't a level layer. A reacted structure lies 0.5 eV lower in PBEsol. Its own record lists doubts.", "PBEsol": 1.62, "r²SCAN+rVV10": 1.65}]}]}